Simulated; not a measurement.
{"formula": "LaAu2GeSi", "space_group": "I4mm", "property": "plasma frequency and Fermi velocity", "method": {"name": "r²SCAN", "program": "The DFT code and BoltzTraP2 26.3.1", "known_error": "In our tests on 28 metals, its plasma frequencies missed the measured ones by 13% in the median and were mostly too high, most of all in the magnets Fe and FeSn, at 1.7 and 2.6 times the measured."}, "notes": ["BoltzTraP2 interpolated the bands from 180 irreducible k-points. The sums over the Fermi surface are at 300 K, without spin–orbit coupling. The plasma frequency is Drude's, unscreened. All electrons are taken to have one mean free path λ, which isn't calculated. Correlations that make electrons heavier are left out."], "structure": {"cell": {"a": 4.418, "c": 10.38}, "sites": [["La", "2a", 0, 0, 0], ["Au", "4b", 0, 0.5, 0.2439], ["Ge", "2a", 0, 0, 0.392], ["Si", "2a", 0, 0, 0.6247]], "relaxed_in": "r²SCAN", "starting_structure": "a guess, made by putting other elements into another crystal's structure, and relaxing or resizing it with learned potentials"}, "values": {"plasma_frequency_eV": 4.78, "rms_fermi_velocity_1e5_m_per_s": 8.03, "resistivity_times_mean_free_path_1e-16_ohm_m2": 17.6, "lowest_plasma_frequency_eV": 4.7, "highest_plasma_frequency_eV": 4.82, "resistivity_times_mean_free_path_along_best_axis_1e-16_ohm_m2": 16.7, "resistivity_times_mean_free_path_along_worst_axis_1e-16_ohm_m2": 18.2}, "ground_state": {"method": "r²SCAN", "program": "dft", "energy_above_hull_meV_per_atom": 0, "magnetic_order": "none"}, "notes_on_the_results": {"notes": ["The plasma frequency is 4.82 eV in the ab plane and 4.70 along c, with a root mean square of 4.78. On their own k-mesh, these sums have 0.27 states per eV and atom at the Fermi level.", "The resistivity times λ is 18.2 × 10⁻¹⁶ Ω m² in the ab plane and 16.7 along c, with a harmonic mean of 17.6."]}, "run_times": {"this_property": ["r²SCAN single point with band energies, 3 runs (5 atoms, 512 k-points): from 15 s (bands at 89 k-points) to 33 s (bands at 320 k-points) on 4 vCPUs (AMD EPYC), summing to 68 s.", "BoltzTraP2, band interpolation and Boltzmann transport, 2 runs (5 atoms, 5 bands): 11 s (89 irreducible k-points) and 11 s (180 irreducible k-points) on 4 vCPUs.", "Together these used 6.0 vCPU-minutes."]}}